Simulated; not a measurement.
{"subject": "Diffusion of Pd along the Σ5 (310)[001] symmetric tilt boundary of Au (fcc)", "series": ["Solutes and the host's own atoms diffusing along the Σ5 (310)[001] symmetric tilt boundary of Au (fcc), in which the moving element changes", "Diffusion of Pd along grain boundaries of Au (fcc), in which the boundary changes", "Diffusion of Pd along the Σ5 (310)[001] symmetric tilt boundary of metals, in which the host changes"], "method": "Plane-wave PAW r²SCAN, at a cutoff of 420 eV, with no spin–orbit coupling, zero-point energy, tunnelling or entropy. The periodic cell has 74 sites and one defect, 7.7 Å from its images. Its size is fixed, as are the atoms at its second boundary, 12.4 Å away. The perfect crystal's cell has 108 sites, and meshes that are about as dense. A learned potential proposed the defect's forms and the hops between them, some of several atoms at once, within about 4.5 Å of the boundary. An optimiser of ours then relaxed on r²SCAN's forces the forms that might be lowest, and the forms and saddles of the lowest routes, aiming at 0.03 eV/Å, on 6 k-points and with a Gaussian smearing of 0.25 eV. Those runs had no spin. It passed by those of the host's hops that the potential, corrected by the case's DFT results, put about 0.3 eV or more under their route's top. For some lesser hop it found only a path that stays under the route's top, and no saddle. Each relaxed hop was traced from end to end, in steps that move no atom by more than about 1 Å, so a short one may have no points but its ends and its top. No frequencies were calculated. Each energy is a single point on 43 k-points, with a search for lower electronic states, extrapolated from a smearing of 0.15 eV. There the program solves a few k-points and interpolates to the rest, and the search's trials take a coarser mesh. The other methods are such single points on r²SCAN's deciding structures, on 43 k-points, scaled to their own volume of Au: PBEsol (360 eV, lengths × 0.9893) and RPBE (360 eV, lengths × 1.0183). Lengths, charges and moments are r²SCAN's. A route is a chain of hops that carries Pd on without end, at least partly along the named direction, and its migration barrier is its highest point over that defect's lowest form. A guest and its vacancy or extra atom travel together, within about half the cell's width, so routes on which they part are left out. Each activation energy counts from the lowest state in its own cell, so where the boundary binds the mover it can have a higher one than the crystal and still carry more. An activation energy adds the cost of forming that defect from the lowest state of Pd in the same cell, with the host's atoms taken from or given to the perfect crystal.", "known_errors": "In random cases without a gap, a second search, twice as hard and on another potential, changed the easiest direction's value by 0.03 eV on average (2% of the mean value), and by over 0.1 eV in 4 of 32, and the other direction's by 0.02 eV on average (1% of the mean value), and by over 0.1 eV in 3 of 32. In tests, mostly of metals' grain boundaries, a new search in a cell of about twice the area changed the easiest direction's value by 0.15 eV on average (8% of the mean value), and by over 0.1 eV in 7 of 12, and the other direction's by 0.13 eV on average (6% of the mean value), and by over 0.1 eV in 3 of 11. One ordered boundary or interface at 0 K isn't a real one, which is more disordered and has many routes.", "lab_check": "This sort missed its lab check, of activation energies in metals. Differences between guests in one metal were off by 0.41 eV, or 148% of their measured size. Differences between metals' self-diffusion were off by 0.50 eV, or 54% of their measured size. Most guests' measurements are of the triple product, which includes segregation, and were compared with the route's top over the guest in the perfect crystal. The median of three of our higher-energy boundaries stood for a polycrystal. Each was taken in its easiest direction, though a real polycrystal needs the harder ones too.", "clean_boundary": {"method": "r²SCAN", "crystal": "fcc", "sigma": 5, "disorientation_deg": 36.87, "energy_J_m2": 0.393, "excess_volume_A": 0.33, "work_of_separation_J_m2": 1.78, "roomiest_hole_radius_A": 2.22, "roomiest_hole_radius_in_the_bulk_A": 2.06, "repeat_in_coincidence_cells": 2, "found_by": "A search of 6,749 trials on interatomic potentials, ranked by the learned PET-MAD, varied the grains' slide, the boundary's number of atoms and its repeat, at the crystal's composition. r²SCAN relaxed the lowest candidates, and this is the lowest of those that ended soundly, or the simplest that ties with it. Another form lies within 3% of its energy."}, "doubts": ["Some of these results are doubtful; see the notes after them."], "in_the_perfect_crystal": [{"defect": "Pd on a site", "searched": {"PET-MAD": {"starts": 5, "forms": 1}, "r²SCAN": {"forms": 1}}, "forms": [{"form": "A", "Pd": {"neighbours_A": {"Au": [2.89, 2.89, 2.89, 2.89, 2.89, 2.89, 2.89, 2.89, 2.89, 2.89, 2.89, 2.9]}, "next_atom_beyond_those_A": 4.12, "Voronoi_volume_A3": 17.1, "from_the_nearest_Au_site_A": 0.0, "Bader_charge_e": 0.08}, "over_the_lowest_form_eV": {"r²SCAN": 0.0}}], "lowest_form_over_the_lowest_state_of_Pd_here_eV": {"r²SCAN": 0.0, "PBEsol": 0.0, "RPBE": 0.0}}, {"defect": "Pd in place of Au, with one Au vacancy", "searched": {"PET-MAD": {"starts": 20, "forms": 4, "paths": 6}, "r²SCAN": {"forms": 4, "paths": 1}}, "forms": [{"form": "A", "Pd": {"neighbours_A": {"Au": [2.88, 2.88, 2.88, 2.88, 2.88, 2.88, 2.88, 2.88, 2.9, 2.9, 2.9, 2.9]}, "next_atom_beyond_those_A": 4.12, "Voronoi_volume_A3": 17.0, "from_the_nearest_Au_site_A": 0.02, "Bader_charge_e": 0.08}, "emptiest_Au_site_before_it_was_emptied": {"neighbours_A": {"Au": [2.92, 2.92, 2.92, 2.92, 2.92, 2.92, 2.92, 2.92, 2.92, 2.92, 2.92, 2.92]}, "next_atom_beyond_those_A": 4.12, "Voronoi_volume_A3": 17.5}, "nearest_atom_to_that_site_now_A": 2.84, "Pd_to_that_A": 4.11, "over_the_lowest_form_eV": {"r²SCAN": 0.0}}, {"form": "B", "Pd": {"neighbours_A": {"Au": [2.89, 2.89, 2.89, 2.89, 2.89, 2.89, 2.89, 2.89, 2.89, 2.9, 2.9, 2.94]}, "next_atom_beyond_those_A": 4.12, "Voronoi_volume_A3": 17.2, "from_the_nearest_Au_site_A": 0.0, "Bader_charge_e": 0.08}, "emptiest_Au_site_before_it_was_emptied": {"neighbours_A": {"Au": [2.92, 2.92, 2.92, 2.92, 2.92, 2.92, 2.92, 2.92, 2.92, 2.92, 2.92, 2.92]}, "next_atom_beyond_those_A": 4.12, "Voronoi_volume_A3": 17.5}, "nearest_atom_to_that_site_now_A": 2.85, "Pd_to_that_A": 5.83, "over_the_lowest_form_eV": {"r²SCAN": 0.03}}, {"form": "C", "Pd": {"neighbours_A": {"Au": [2.84, 2.85, 2.85, 2.85, 2.88, 2.88, 2.88, 2.88, 2.89, 2.89, 2.9]}, "next_atom_beyond_those_A": 4.08, "Voronoi_volume_A3": 17.9, "from_the_nearest_Au_site_A": 0.0, "Bader_charge_e": 0.08}, "emptiest_Au_site_before_it_was_emptied": {"neighbours_A": {"Au": [2.92, 2.92, 2.92, 2.92, 2.92, 2.92, 2.92, 2.92, 2.92, 2.92, 2.92, 2.92]}, "next_atom_beyond_those_A": 4.12, "Voronoi_volume_A3": 17.5}, "nearest_atom_to_that_site_now_A": 2.82, "Pd_to_that_A": 2.92, "over_the_lowest_form_eV": {"r²SCAN": 0.11}}], "lowest_form_over_the_lowest_state_of_Pd_here_eV": {"r²SCAN": 0.44, "PBEsol": 0.63, "RPBE": 0.3}, "main_hops": [{"hop": 1, "between_forms": ["C", "C"], "atoms_that_move_A": [["Pd", 2.92]], "Pd_at_the_top": {"neighbours_A": {"Au": [2.67, 2.67, 2.67, 2.67, 3.05, 3.05, 3.05, 3.06]}, "next_atom_beyond_those_A": 3.8, "Voronoi_volume_A3": 21.2, "Bader_charge_e": 0.08}, "top_over_its_two_ends_eV": {"r²SCAN": [0.84, 0.84]}, "top_over_the_lowest_form_eV": {"r²SCAN": 0.95}}], "lowest_route_in_any_direction": {"hops_in_a_repeat": 4, "repeat_A": 2.91, "highest_hop": 1, "migration_barrier_eV": {"r²SCAN": 0.95, "PBEsol": 1.13, "RPBE": 0.88}}}, {"defect": "Pd as an interstitial, or on a site beside an interstitial Au atom", "not_calculated": "The learned potential put this defect's forms, and any routes that it found, over 1 eV above another's."}], "at_the_boundary": [{"defect": "Pd on a site", "searched": {"PET-MAD": {"starts": 42, "forms": 26}, "r²SCAN": {"forms": 12}}, "forms": [{"form": "A", "Pd": {"height_A": 4.51, "neighbours_A": {"Au": [2.84, 2.87, 2.88, 2.89, 2.89, 2.89, 2.89, 2.9, 2.9, 2.91, 2.91, 2.93]}, "next_atom_beyond_those_A": 4.1, "Voronoi_volume_A3": 17.1, "from_the_nearest_Au_site_A": 0.05, "Bader_charge_e": 0.09}, "over_the_lowest_form_eV": {"r²SCAN": 0.0}}, {"form": "B", "Pd": {"height_A": 3.91, "neighbours_A": {"Au": [2.86, 2.86, 2.87, 2.87, 2.87, 2.91, 2.92, 2.92, 2.92, 2.92, 2.92, 2.93]}, "next_atom_beyond_those_A": 4.12, "Voronoi_volume_A3": 17.2, "from_the_nearest_Au_site_A": 0.05, "Bader_charge_e": 0.09}, "over_the_lowest_form_eV": {"r²SCAN": 0.03}}, {"form": "C", "Pd": {"height_A": 1.48, "neighbours_A": {"Au": [2.74, 2.81, 2.82, 2.83, 2.83, 2.83, 2.83, 2.84, 2.85, 2.93, 3.26, 3.29]}, "next_atom_beyond_those_A": 3.99, "Voronoi_volume_A3": 16.9, "from_the_nearest_Au_site_A": 0.08, "Bader_charge_e": 0.07}, "over_the_lowest_form_eV": {"r²SCAN": 0.1}}], "lowest_form_over_the_lowest_state_of_Pd_here_eV": {"r²SCAN": 0.0, "PBEsol": 0.0, "RPBE": 0.0}}, {"defect": "Pd in place of Au, with one Au vacancy", "searched": {"PET-MAD": {"starts": 292, "forms": 434, "paths": 1063}, "r²SCAN": {"forms": 89, "paths": 46, "further_tops_looked_at": 61}}, "forms": [{"form": "A", "Pd": {"height_A": 1.43, "neighbours_A": {"Au": [2.86, 2.87, 2.89, 2.89, 2.9, 2.9, 2.92, 2.92, 2.92, 2.93, 2.93, 2.96]}, "next_atom_beyond_those_A": 4.05, "Voronoi_volume_A3": 17.4, "from_the_nearest_Au_site_A": 1.32, "Bader_charge_e": 0.09}, "emptiest_Au_site_before_it_was_emptied": {"height_A": 3.26, "neighbours_A": {"Au": [2.8, 2.85, 2.87, 2.88, 2.89, 2.89, 2.9, 2.9, 2.91, 2.93, 2.99]}, "next_atom_beyond_those_A": 3.63, "Voronoi_volume_A3": 17.8}, "nearest_atom_to_that_site_now_A": 1.87, "Pd_to_that_A": 3.74, "host_atoms_well_off_their_sites": 6, "over_the_lowest_form_eV": {"r²SCAN": 0.0}}, {"form": "B", "Pd": {"height_A": 1.88, "neighbours_A": {"Au": [2.85, 2.86, 2.89, 2.9, 2.9, 2.9, 2.91, 2.91, 2.92, 2.93, 2.96, 2.96]}, "next_atom_beyond_those_A": 4.06, "Voronoi_volume_A3": 17.4, "from_the_nearest_Au_site_A": 0.04, "Bader_charge_e": 0.09}, "emptiest_Au_site_before_it_was_emptied": {"height_A": 0.21, "neighbours_A": {"Au": [2.73, 2.76, 2.78, 2.79, 2.81, 2.82, 2.82, 2.82, 3.09, 3.1]}, "next_atom_beyond_those_A": 3.82, "Voronoi_volume_A3": 17.9}, "nearest_atom_to_that_site_now_A": 1.69, "Pd_to_that_A": 3.78, "host_atoms_well_off_their_sites": 1, "over_the_lowest_form_eV": {"r²SCAN": 0.03}}, {"form": "C", "Pd": {"height_A": 1.4, "neighbours_A": {"Au": [2.86, 2.87, 2.87, 2.88, 2.88, 2.93, 2.97, 2.99, 3.09]}, "next_atom_beyond_those_A": 3.58, "Voronoi_volume_A3": 21.0, "from_the_nearest_Au_site_A": 1.27, "Bader_charge_e": 0.11}, "emptiest_Au_site_before_it_was_emptied": {"height_A": 0.21, "neighbours_A": {"Au": [2.73, 2.76, 2.78, 2.79, 2.81, 2.82, 2.82, 2.82, 3.09, 3.1]}, "next_atom_beyond_those_A": 3.82, "Voronoi_volume_A3": 17.9}, "nearest_atom_to_that_site_now_A": 1.6, "Pd_to_that_A": 1.6, "host_atoms_well_off_their_sites": 1, "over_the_lowest_form_eV": {"r²SCAN": 0.35}}, {"form": "D", "Pd": {"height_A": 0.5, "neighbours_A": {"Au": [2.76, 2.8, 2.81, 2.84, 2.86, 2.88, 2.9, 2.91, 2.95, 2.95]}, "next_atom_beyond_those_A": 3.65, "Voronoi_volume_A3": 18.4, "from_the_nearest_Au_site_A": 0.24, "Bader_charge_e": 0.07}, "emptiest_Au_site_before_it_was_emptied": {"height_A": 0.74, "neighbours_A": {"Au": [2.73, 2.79, 2.79, 2.8, 2.81, 2.86, 2.86, 2.87, 3.02, 3.25]}, "next_atom_beyond_those_A": 3.45, "Voronoi_volume_A3": 18.1}, "nearest_atom_to_that_site_now_A": 1.92, "Pd_to_that_A": 2.59, "host_atoms_well_off_their_sites": 1, "over_the_lowest_form_eV": {"r²SCAN": 0.41}}, {"form": "E", "Pd": {"height_A": 0.3, "neighbours_A": {"Au": [2.71, 2.72, 2.73, 2.75, 2.76, 2.76, 2.77, 2.81, 2.98, 3.0]}, "next_atom_beyond_those_A": 3.91, "Voronoi_volume_A3": 16.9, "from_the_nearest_Au_site_A": 0.11, "Bader_charge_e": 0.06}, "emptiest_Au_site_before_it_was_emptied": {"height_A": 3.87, "neighbours_A": {"Au": [2.89, 2.91, 2.91, 2.91, 2.92, 2.92, 2.92, 2.93, 2.93, 2.93, 2.95, 2.96]}, "next_atom_beyond_those_A": 3.83, "Voronoi_volume_A3": 17.7}, "nearest_atom_to_that_site_now_A": 2.81, "Pd_to_that_A": 3.77, "over_the_lowest_form_eV": {"r²SCAN": 0.47}}, {"form": "F", "Pd": {"height_A": 0.11, "neighbours_A": {"Au": [2.75, 2.77, 2.77, 2.78, 2.81, 2.81, 2.83, 2.85, 2.9, 2.97]}, "next_atom_beyond_those_A": 3.74, "Voronoi_volume_A3": 17.3, "from_the_nearest_Au_site_A": 1.55, "Bader_charge_e": 0.07}, "emptiest_Au_site_before_it_was_emptied": {"height_A": 0.21, "neighbours_A": {"Au": [2.73, 2.76, 2.78, 2.79, 2.81, 2.82, 2.82, 2.82, 3.09, 3.1]}, "next_atom_beyond_those_A": 3.82, "Voronoi_volume_A3": 17.9}, "nearest_atom_to_that_site_now_A": 1.83, "Pd_to_that_A": 3.9, "host_atoms_well_off_their_sites": 4, "over_the_lowest_form_eV": {"r²SCAN": 0.56}}], "main_hops": [{"hop": 1, "between_forms": ["E", "one that isn't listed"], "atoms_that_move_A": [["Au", 2.75], ["Au", 1.19], ["Au", 0.96]], "Au_at_the_top": {"height_A": 2.82, "neighbours_A": {"Au": [2.64, 2.67, 2.71, 2.72, 3.09, 3.16, 3.23], "Pd": [2.83]}, "next_atom_beyond_those_A": 3.58, "Voronoi_volume_A3": 20.9, "Bader_charge_e": -0.01}, "top_over_the_lowest_form_eV": {"r²SCAN": 0.7}}, {"hop": 2, "between_forms": ["one that isn't listed", "one that isn't listed"], "atoms_that_move_A": [["Au", 1.58], ["Au", 1.51], ["Pd", 1.39], ["Au", 1.31], ["Au", 1.21], ["Au", 1.12]], "Pd_at_the_top": {"height_A": 1.84, "neighbours_A": {"Au": [2.69, 2.7, 2.72, 2.72, 2.74, 2.75, 2.79, 2.86, 2.87, 3.31]}, "next_atom_beyond_those_A": 4.12, "Voronoi_volume_A3": 17.2, "Bader_charge_e": 0.05}, "top_over_the_lowest_form_eV": {"r²SCAN": 0.7}}, {"hop": 3, "between_forms": ["E", "one that isn't listed"], "atoms_that_move_A": [["Au", 2.75], ["Au", 1.21], ["Au", 0.95]], "Au_at_the_top": {"height_A": 2.85, "neighbours_A": {"Au": [2.64, 2.67, 2.72, 2.72, 3.08, 3.14, 3.21], "Pd": [2.83]}, "next_atom_beyond_those_A": 3.61, "Voronoi_volume_A3": 20.9, "Bader_charge_e": -0.01}, "top_over_the_lowest_form_eV": {"r²SCAN": 0.71}}, {"hop": 4, "between_forms": ["one that isn't listed", "one that isn't listed"], "atoms_that_move_A": [["Au", 2.67], ["Pd", 1.51], ["Au", 0.9], ["Au", 0.86], ["Au", 0.81]], "Pd_at_the_top": {"height_A": 0.78, "neighbours_A": {"Au": [2.71, 2.73, 2.74, 2.78, 2.79, 2.81, 2.87, 2.94, 3.06, 3.08, 3.17]}, "next_atom_beyond_those_A": 4.01, "Voronoi_volume_A3": 17.2, "Bader_charge_e": 0.07}, "top_over_the_lowest_form_eV": {"r²SCAN": 0.73}}, {"hop": 5, "between_forms": ["F", "D"], "atoms_that_move_A": [["Pd", 2.74], ["Au", 1.5], ["Au", 0.84]], "Pd_at_the_top": {"height_A": 0.28, "neighbours_A": {"Au": [2.68, 2.74, 2.77, 2.87, 2.87, 2.87, 2.89, 2.93]}, "next_atom_beyond_those_A": 3.62, "Voronoi_volume_A3": 20.2, "Bader_charge_e": 0.09}, "top_over_its_two_ends_eV": {"r²SCAN": [0.19, 0.34]}, "top_over_the_lowest_form_eV": {"r²SCAN": 0.75}}, {"hop": 6, "between_forms": ["one that isn't listed", "E"], "atoms_that_move_A": [["Au", 2.64]], "Au_at_the_top": {"height_A": 2.23, "neighbours_A": {"Pd": [2.68], "Au": [2.71, 2.72, 2.78, 2.79, 2.84]}, "next_atom_beyond_those_A": 3.19, "Voronoi_volume_A3": 21.9, "Bader_charge_e": -0.02}, "top_over_the_lowest_form_eV": {"r²SCAN": 0.75}}, {"hop": 7, "between_forms": ["one that isn't listed", "one that isn't listed"], "atoms_that_move_A": [["Pd", 2.07], ["Au", 1.72], ["Au", 1.66], ["Au", 1.54], ["Au", 1.36], ["Au", 1.01]], "Pd_at_the_top": {"height_A": 2.58, "neighbours_A": {"Au": [2.69, 2.72, 2.74, 2.74, 2.83, 2.86, 3.1, 3.15]}, "next_atom_beyond_those_A": 3.41, "Voronoi_volume_A3": 19.8, "Bader_charge_e": 0.08}, "top_over_the_lowest_form_eV": {"r²SCAN": 0.77}}, {"hop": 8, "between_forms": ["C", "E"], "atoms_that_move_A": [["Au", 2.66], ["Pd", 1.49], ["Au", 1.42]], "Pd_at_the_top": {"height_A": 0.44, "neighbours_A": {"Au": [2.68, 2.72, 2.73, 2.73, 2.75, 2.8, 2.81, 2.91, 2.91, 2.93]}, "next_atom_beyond_those_A": 4.07, "Voronoi_volume_A3": 17.0, "Bader_charge_e": 0.05}, "top_over_its_two_ends_eV": {"r²SCAN": [0.43, 0.31]}, "top_over_the_lowest_form_eV": {"r²SCAN": 0.78}}], "lowest_route_along_[001]": {"highest_hop": 5, "migration_barrier_eV": {"r²SCAN": 0.75, "PBEsol": 0.98, "RPBE": 0.64}}, "lowest_route_along_[1-30]": {"hops_in_a_repeat": 21, "repeat_A": {"[001]": 4.12, "[1-30]": 6.52}, "highest_hop": 8, "migration_barrier_eV": {"r²SCAN": 0.78, "PBEsol": 1.09, "RPBE": 0.64}}}, {"defect": "Pd as an interstitial, or on a site beside an interstitial Au atom", "searched": {"PET-MAD": {"starts": 294, "forms": 236, "paths": 1322}, "r²SCAN": {"forms": 42, "paths": 15, "further_tops_looked_at": 87}}, "forms": [{"form": "A", "Pd": {"height_A": 0.13, "neighbours_A": {"Au": [2.71, 2.76, 2.8, 2.8, 2.89, 2.9, 2.92, 2.94, 2.96, 2.96, 2.97, 3.0]}, "next_atom_beyond_those_A": 4.06, "Voronoi_volume_A3": 16.8, "from_the_nearest_Au_site_A": 1.57, "Bader_charge_e": 0.09}, "host_atoms_well_off_their_sites": 4, "over_the_lowest_form_eV": {"r²SCAN": 0.0}}, {"form": "B", "Pd": {"height_A": 1.28, "neighbours_A": {"Au": [2.68, 2.77, 2.83, 2.83, 2.83, 2.87, 2.88, 2.89, 2.9, 3.01, 3.03, 3.13]}, "next_atom_beyond_those_A": 3.98, "Voronoi_volume_A3": 16.9, "from_the_nearest_Au_site_A": 0.84, "Bader_charge_e": 0.09}, "Au_atom_farthest_off_a_site": {"height_A": 0.1, "neighbours_A": {"Au": [2.74, 2.78, 2.86, 2.86, 2.91, 2.92, 2.93, 2.96, 2.97, 3.02, 3.02, 3.03]}, "next_atom_beyond_those_A": 4.02, "Voronoi_volume_A3": 17.4, "from_the_nearest_Au_site_A": 1.53}, "Pd_to_that_A": 4.34, "host_atoms_well_off_their_sites": 5, "over_the_lowest_form_eV": {"r²SCAN": 0.01}}, {"form": "C", "Pd": {"height_A": 0.17, "neighbours_A": {"Au": [2.72, 2.73, 2.74, 2.81, 2.82, 2.82, 2.83, 2.94, 2.98, 2.99, 3.05, 3.31]}, "next_atom_beyond_those_A": 4.18, "Voronoi_volume_A3": 16.9, "from_the_nearest_Au_site_A": 0.71, "Bader_charge_e": 0.08}, "Au_atom_farthest_off_a_site": {"height_A": 2.4, "neighbours_A": {"Au": [2.7, 2.74, 2.78, 2.79, 2.8, 2.81, 2.84, 2.86, 2.88], "Pd": [2.72]}, "next_atom_beyond_those_A": 3.94, "Voronoi_volume_A3": 16.6, "from_the_nearest_Au_site_A": 2.02}, "Pd_to_that_A": 2.72, "host_atoms_well_off_their_sites": 3, "over_the_lowest_form_eV": {"r²SCAN": 0.04}}, {"form": "D", "Pd": {"height_A": 0.35, "neighbours_A": {"Au": [2.65, 2.68, 2.69, 2.71, 2.72, 2.81, 2.85, 2.86, 2.95, 2.97]}, "next_atom_beyond_those_A": 3.57, "Voronoi_volume_A3": 16.8, "from_the_nearest_Au_site_A": 1.7, "Bader_charge_e": 0.06}, "Au_atom_farthest_off_a_site": {"height_A": 0.27, "neighbours_A": {"Au": [2.6, 2.72, 2.73, 2.8, 2.8, 2.82, 3.02, 3.11], "Pd": [2.68]}, "next_atom_beyond_those_A": 3.33, "Voronoi_volume_A3": 17.9, "from_the_nearest_Au_site_A": 1.78}, "Pd_to_that_A": 2.68, "host_atoms_well_off_their_sites": 2, "over_the_lowest_form_eV": {"r²SCAN": 0.21}}, {"form": "E", "Pd": {"height_A": 1.09, "neighbours_A": {"Au": [2.65, 2.68, 2.71, 2.71, 2.72, 2.8, 2.86, 2.86, 2.96, 2.97]}, "next_atom_beyond_those_A": 3.54, "Voronoi_volume_A3": 16.8, "from_the_nearest_Au_site_A": 0.5, "Bader_charge_e": 0.06}, "Au_atom_farthest_off_a_site": {"height_A": 1.94, "neighbours_A": {"Au": [2.6, 2.69, 2.71, 2.73, 2.74, 2.79, 2.79, 2.8, 2.82]}, "next_atom_beyond_those_A": 3.38, "Voronoi_volume_A3": 16.2, "from_the_nearest_Au_site_A": 1.63}, "Pd_to_that_A": 4.6, "host_atoms_well_off_their_sites": 2, "over_the_lowest_form_eV": {"r²SCAN": 0.23}}], "main_hops": [{"hop": 1, "between_forms": ["one that isn't listed", "one that isn't listed"], "atoms_that_move_A": [["Au", 2.17]], "Au_at_the_top": {"height_A": 0.03, "neighbours_A": {"Au": [2.62, 2.67, 2.67, 2.8, 2.82, 2.9, 3.17, 3.23]}, "next_atom_beyond_those_A": 3.36, "Voronoi_volume_A3": 19.2, "Bader_charge_e": -0.01}, "top_over_the_lowest_form_eV": {"r²SCAN": 0.38}}, {"hop": 2, "between_forms": ["one that isn't listed", "one that isn't listed"], "atoms_that_move_A": [["Pd", 1.94], ["Au", 1.85], ["Au", 0.84]], "Pd_at_the_top": {"height_A": 1.11, "neighbours_A": {"Au": [2.61, 2.64, 2.71, 2.71, 2.76, 2.87, 3.0, 3.12, 3.23, 3.27]}, "next_atom_beyond_those_A": 3.38, "Voronoi_volume_A3": 17.8, "Bader_charge_e": 0.08}, "top_over_the_lowest_form_eV": {"r²SCAN": 0.44}}, {"hop": 3, "between_forms": ["E", "D"], "atoms_that_move_A": [["Pd", 2.18], ["Au", 1.84]], "Pd_at_the_top": {"height_A": 0.76, "neighbours_A": {"Au": [2.6, 2.68, 2.68, 2.73, 2.74, 2.81, 2.87, 2.91]}, "next_atom_beyond_those_A": 3.42, "Voronoi_volume_A3": 17.8, "Bader_charge_e": 0.06}, "top_over_its_two_ends_eV": {"r²SCAN": [0.23, 0.24]}, "top_over_the_lowest_form_eV": {"r²SCAN": 0.45}}, {"hop": 4, "between_forms": ["one that isn't listed", "one that isn't listed"], "atoms_that_move_A": [["Pd", 2.48], ["Au", 1.83], ["Au", 0.91], ["Au", 0.81]], "Pd_at_the_top": {"height_A": 0.59, "neighbours_A": {"Au": [2.63, 2.68, 2.75, 2.77, 2.81, 2.81, 2.89, 2.94, 3.0, 3.21]}, "next_atom_beyond_those_A": 3.54, "Voronoi_volume_A3": 17.7, "Bader_charge_e": 0.07}, "top_over_the_lowest_form_eV": {"r²SCAN": 0.48}}], "lowest_route_along_[001]": {"hops_in_a_repeat": 12, "repeat_A": {"[001]": 4.12, "[1-30]": 6.52}, "highest_hop": 4, "migration_barrier_eV": {"r²SCAN": 0.48, "PBEsol": 0.52, "RPBE": 0.44}}, "lowest_route_along_[1-30]": {"hops_in_a_repeat": 12, "repeat_A": {"[001]": 4.12, "[1-30]": 6.52}, "highest_hop": 4, "migration_barrier_eV": {"r²SCAN": 0.48, "PBEsol": 0.52, "RPBE": 0.44}}}], "result": {"in the perfect crystal": {"carried_in_r²SCAN_by": "Pd in place of Au, with one Au vacancy", "activation_energy_eV": {"r²SCAN": 1.38, "PBEsol": 1.75, "RPBE": 1.18}}, "along [001]": {"carried_in_r²SCAN_by": "Pd in place of Au, with one Au vacancy", "activation_energy_eV": {"r²SCAN": 0.95, "PBEsol": 1.16, "RPBE": 0.78}}, "along [1-30]": {"carried_in_r²SCAN_by": "Pd in place of Au, with one Au vacancy", "activation_energy_eV": {"r²SCAN": 0.98, "PBEsol": 1.27, "RPBE": 0.78}}, "segregation_energy_eV_negative_if_bound": {"r²SCAN": 0.04, "PBEsol": 0.03, "RPBE": 0.03}, "easiest_top_over_the_lowest_state_in_the_perfect_crystal_eV": {"r²SCAN": 0.99, "PBEsol": 1.19, "RPBE": 0.81}, "easiest_direction_less_the_perfect_crystal_eV": {"r²SCAN": -0.44, "PBEsol": -0.59, "RPBE": -0.4}, "agreement": "The methods agree on the sign. In r²SCAN, PBEsol and RPBE the activation energy is lower along the boundary. They span 0.19 eV, or 32% of the largest.", "with_the_segregation_energy_counted": {"about": "That difference plus the segregation energy is the change in the activation energy of the flux of Pd, while it's dilute and in equilibrium with the perfect crystal. A strongly bound one soon fills its sites, and then gains less.", "easiest_direction_less_the_perfect_crystal_eV": {"r²SCAN": -0.39, "PBEsol": -0.57, "RPBE": -0.37}, "agreement": "The methods agree on the sign. In r²SCAN, PBEsol and RPBE that flux has a lower activation energy along the boundary. They span 0.20 eV, or 35% of the largest."}, "log10_rates": {"about": "The common logarithm of (kT/h) exp(−E/kT), per second, with that activation energy as E. The prefactor is assumed, and entropies and correlation are left out, so it may be off by a few powers of ten.", "at_100_C": {"easiest direction": {"r²SCAN": 0.1, "PBEsol": -2.8, "RPBE": 2.4, "spread": 5.2}, "perfect crystal": {"r²SCAN": -5.7, "PBEsol": -10.7, "RPBE": -3.0, "spread": 7.7}}, "at_400_C": {"easiest direction": {"r²SCAN": 6.0, "PBEsol": 4.5, "RPBE": 7.3, "spread": 2.8}, "perfect crystal": {"r²SCAN": 2.8, "PBEsol": 0.0, "RPBE": 4.3, "spread": 4.3}}}}, "structures": {"of": "Pd in place of Au, with one Au vacancy, at the boundary, relaxed in r²SCAN", "cell_A": [[4.1245, 6.5214, 0.0], [-4.1245, 6.5214, 0.0], [0.0, 0.0, 24.7819]], "boundary_at_z_A": 12.39, "symbols": "Au Au Au Au Au Au Au Au Au Au Au Au Au Au Au Au Au Au Au Au Au Au Au Au Au Au Au Au Au Au Au Au Au Au Au Au Au Au Au Au Au Au Au Au Au Au Au Au Au Au Au Au Au Au Au Au Au Au Au Au Au Au Au Au Au Au Au Au Au Au Au Au Pd", "lowest_form_A": [[1.03, 4.71, 0.21], [-3.1, 6.75, 0.44], [-1.19, 8.83, 0.66], [-0.87, 2.31, 0.67], [1.03, 7.2, 1.32], [3.19, 5.26, 1.93], [-1.13, 5.27, 1.93], [3.11, 7.11, 22.86], [-1.05, 7.11, 22.86], [1.03, 2.49, 23.34], [1.03, 8.75, 23.65], [-0.49, 11.14, 24.03], [-1.59, 4.63, 24.04], [1.03, 9.78, 2.48], [1.03, 3.21, 2.62], [-1.05, 7.81, 3.29], [3.11, 7.81, 3.29], [-3.1, 5.87, 3.88], [1.03, 5.86, 3.91], [-1.05, 3.92, 4.54], [-1.02, 10.44, 4.54], [1.03, 8.5, 5.24], [1.03, 1.96, 5.23], [-1.03, 6.53, 5.89], [3.09, 6.53, 5.89], [1.03, 4.59, 6.54], [1.03, 11.1, 6.55], [-1.03, 2.64, 7.2], [-1.03, 9.16, 7.21], [-3.09, 7.21, 7.86], [1.03, 7.21, 7.87], [3.1, 5.26, 8.53], [-1.03, 5.26, 8.53], [1.03, 3.32, 9.18], [1.03, 9.83, 9.2], [3.1, 7.89, 9.85], [-1.03, 7.89, 9.85], [-3.09, 5.94, 10.5], [1.03, 5.93, 10.5], [-1.03, 10.5, 11.19], [-1.03, 3.98, 11.18], [1.05, 2.05, 11.83], [1.02, 8.56, 11.84], [3.1, 6.64, 12.46], [1.05, 4.63, 13.12], [1.03, 11.15, 13.12], [-1.02, 6.64, 12.47], [-3.08, 7.29, 14.44], [-1.03, 2.71, 13.85], [-1.02, 11.85, 14.98], [1.07, 3.39, 15.8], [-1.02, 5.35, 15.0], [3.12, 7.82, 16.36], [1.03, 7.29, 14.47], [1.01, 9.92, 15.86], [3.08, 1.34, 16.34], [-0.98, 4.4, 17.53], [-1.07, 10.99, 17.54], [1.02, 6.58, 17.95], [-3.08, 6.63, 18.0], [-0.96, 8.52, 18.97], [-1.1, 1.98, 18.98], [1.04, 10.48, 19.36], [1.03, 3.93, 19.48], [3.03, 5.88, 20.04], [-0.98, 5.89, 20.02], [-3.09, 7.88, 20.73], [1.02, 7.82, 20.92], [-1.0, 9.82, 21.53], [-1.06, 3.29, 21.54], [-3.09, 5.32, 21.83], [1.03, 5.22, 22.2], [-1.02, 9.23, 13.82]], "top_of_the_easiest_route_A": [[1.03, 4.71, 0.21], [-3.1, 6.75, 0.44], [-1.19, 8.83, 0.66], [-0.87, 2.31, 0.67], [1.03, 7.2, 1.32], [3.19, 5.26, 1.93], [-1.13, 5.27, 1.93], [3.11, 7.11, 22.86], [-1.05, 7.11, 22.86], [1.03, 2.49, 23.34], [1.03, 8.75, 23.65], [-0.49, 11.14, 24.03], [-1.59, 4.63, 24.04], [1.02, 9.78, 2.46], [1.02, 3.2, 2.61], [-1.06, 7.8, 3.28], [3.09, 7.8, 3.28], [-3.11, 5.86, 3.86], [1.0, 5.83, 3.9], [-1.07, 3.88, 4.53], [-1.06, 10.41, 4.53], [0.98, 8.45, 5.22], [1.01, 1.94, 5.23], [-1.09, 6.5, 5.87], [3.06, 6.51, 5.85], [0.98, 4.54, 6.52], [0.98, 11.03, 6.47], [-1.12, 2.58, 7.2], [-1.03, 9.1, 7.25], [-3.14, 7.18, 7.88], [0.94, 7.12, 7.87], [3.09, 5.23, 8.38], [-1.2, 5.16, 8.4], [1.0, 3.28, 9.09], [0.91, 9.78, 9.54], [2.9, 7.75, 9.73], [-1.01, 7.67, 9.86], [-3.09, 5.89, 10.66], [1.17, 6.71, 11.63], [-1.33, 10.97, 10.97], [-0.56, 4.66, 11.0], [-3.45, 8.48, 11.55], [3.51, 6.08, 13.21], [1.17, 4.19, 13.19], [-0.73, 8.69, 12.44], [-1.1, 5.97, 13.45], [-2.98, 8.0, 14.25], [1.18, 7.79, 14.28], [-1.05, 3.37, 14.72], [-0.89, 9.96, 14.9], [1.07, 5.32, 15.68], [-3.02, 5.33, 15.4], [3.21, 7.25, 16.13], [-0.98, 7.26, 16.19], [1.12, 9.2, 16.79], [1.07, 2.7, 16.87], [-1.02, 4.63, 17.49], [-0.94, 11.17, 17.5], [1.07, 6.63, 18.19], [-3.04, 6.59, 18.15], [-0.98, 8.55, 18.83], [-1.0, 2.02, 18.82], [1.07, 10.44, 19.43], [1.06, 3.98, 19.49], [3.06, 5.92, 20.11], [-0.95, 5.92, 20.12], [-3.07, 7.92, 20.73], [1.05, 7.87, 20.88], [-0.99, 9.8, 21.53], [-1.04, 3.28, 21.54], [-3.09, 5.33, 21.85], [1.04, 5.23, 22.2], [2.07, 9.26, 12.11]]}, "notes_on_the_results": {"doubts": ["For Pd as an interstitial, or on a site beside an interstitial Au atom, at the boundary: in this narrow cell it can travel through its periodic image, by a closed row of displaced atoms or by leaving a part of itself behind, which is no lone defect's route. Such forms, and the hops whose proposed paths do so, were set aside. ", "For Pd as an interstitial, or on a site beside an interstitial Au atom, at the boundary: at its highest point in either direction the two sides have sheared by 0.5 Å, which one defect couldn't do to a wide boundary, so that barrier may depend on the cell's width.", "For Pd as an interstitial, or on a site beside an interstitial Au atom, at the boundary: its highest hop along [001] moves 4 atoms at once, by 6.0 Å in all, in a cell only 7.7 Å wide, so its barrier may depend on that width.", "For Pd as an interstitial, or on a site beside an interstitial Au atom, at the boundary: its highest hop along [1-30] moves 4 atoms at once, by 6.0 Å in all, in a cell only 7.7 Å wide, so its barrier may depend on that width."]}, "run_times": ["search for forms and paths on the learned potential PET-MAD, 43 runs (73 to 109 atoms): 3 to 2,453 s each on 8 vCPUs (AMD EPYC, Intel Xeon).", "search for forms and paths on the learned potential PET-MAD, 3 runs (73 to 75 atoms): 658 to 3,964 s each on 16 vCPUs (AMD EPYC, Intel Xeon).", "r²SCAN relaxations of forms, paths and saddles in the DFT code, 254 runs (73 to 108 atoms): 79 to 3,670 s each on 8 vCPUs (AMD EPYC, AMD EPYC 9755, Intel Xeon).", "r²SCAN single point, with a search for lower electronic states, in the DFT code, 27 runs (73 to 75 atoms): 454 to 1,099 s each on 8 vCPUs (AMD EPYC, AMD EPYC 9755, Intel Xeon).", "PBEsol stresses of the perfect crystal, for its lattice, in the DFT code (1 atoms): 5 s on 16 vCPUs (AMD EPYC).", "PBEsol single point, with a search for lower electronic states, in the DFT code, 13 runs (73 to 75 atoms): 240 to 517 s each on 8 vCPUs (AMD EPYC, AMD EPYC 9755, Intel Xeon).", "RPBE stresses of the perfect crystal, for its lattice, in the DFT code (1 atoms): 8 s on 16 vCPUs (AMD EPYC).", "RPBE single point, with a search for lower electronic states, in the DFT code, 13 runs (73 to 75 atoms): 224 to 645 s each on 8 vCPUs (AMD EPYC, AMD EPYC 9755, Intel Xeon).", "r²SCAN single point, with a search for lower electronic states, in the DFT code, 5 runs (107 to 108 atoms): 30 to 40 s each on one H200.", "PBEsol single point, with a search for lower electronic states, in the DFT code, 4 runs (107 to 108 atoms): 19 to 40 s each on one H200.", "RPBE single point, with a search for lower electronic states, in the DFT code, 4 runs (107 to 108 atoms): 13 to 19 s each on one H200.", "r²SCAN single point, with a search for lower electronic states, in the DFT code (107 atoms): 44 s on one H100.", "PBEsol single point, with a search for lower electronic states, in the DFT code (108 atoms): 100 s on 16 vCPUs (AMD EPYC).", "RPBE single point, with a search for lower electronic states, in the DFT code (108 atoms): 82 s on 16 vCPUs (AMD EPYC)."]}